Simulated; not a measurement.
{"formula": "Bi6MgO8(SO4)2", "space_group": "C2", "property": "surface energy and band edges", "of": {"face": "(1 0 -1)", "termination": "O, with 2 Bi at 0.83 Å beneath it as cut"}, "method": {"name": "r²SCAN on a slab", "program": "dft"}, "notes": ["The cut parts a slightly buckled plane of atoms, and a face that ends in the whole plane can have very different values.", "The cut breaks 6.2 Bi–O (2.21 to 2.28 Å) bonds per nm², besides 9.3 Bi–O (2.87 to 3.11 Å) contacts, for the two new faces together.", "The slab is bare and stoichiometric. A learned potential (PET-OMat) chose its cut and starting positions, from which r²SCAN relaxed it.", "The values leave out spin–orbit coupling.", "The remaining notes are on the crystal's structure and ground state.", "With spin–orbit coupling a gap in r²SCAN is usually too narrow, so it needn't be nearer the real one than the gap without."], "caution": "Some of these results are doubtful; see the notes after them.", "structure": {"cell": {"a": 15.561, "b": 5.543, "c": 11.347, "beta": 131.86}, "sites": [["Bi", "4c", 0.0221, 0, 0.6946], ["Bi", "4c", 0.1535, 0.5054, 0.6458], ["Bi", "4c", 0.1607, 0.5785, 0.9906], ["Mg", "2a", 0, 0.9903, 0], ["S", "4c", 0.142, 0.4675, 0.2733], ["O", "2b", 0, 0.2777, 0.5], ["O", "2b", 0, 0.756, 0.5], ["O", "4c", 0.0695, 0.4964, 0.3143], ["O", "4c", 0.0929, 0.931, 0.9435], ["O", "4c", 0.1062, 0.244, 0.1775], ["O", "4c", 0.1194, 0.6778, 0.1726], ["O", "4c", 0.1621, 0.7285, 0.8111], ["O", "4c", 0.1729, 0.2338, 0.8141], ["O", "4c", 0.2348, 0.9549, 0.5868]], "relaxed_in": "r²SCAN", "starting_structure": "a guess, made by putting other elements into another crystal's structure, and relaxing or resizing it with learned potentials", "slab": {"atoms": 50, "thickness_A": 11.3, "surface_cell": {"a": 5.54, "b": 11.63, "gamma": 90.0}}}, "values": {"surface_energy_J_per_m2": null, "ionisation_energy_eV": null, "electron_affinity_eV": null}, "ground_state": {"method": "r²SCAN", "program": "dft", "energy_above_hull_meV_per_atom": 0, "magnetic_order": "none"}, "notes_on_the_results": {"notes": ["More than 3.5 Å below the face, neighbouring atoms move 0.5 Å against each other as the slab relaxes, so it may no longer be a piece of this crystal. So its figures are unreliable, and none is given as a value.", "The remaining notes are on the crystal's structure and ground state.", "Without spin–orbit coupling, a wide gap in r²SCAN of an oxide of Bi is typically within about 10% of the measured edge of absorption."], "on_the_method": {"known_error": "None applies, since it gives no value."}}, "run_times": {"this_property": ["The learned potential PET-OMat, first guess at the structure, which DFT may not use (25 atoms): 13 s on 4 vCPUs (AMD EPYC).", "The learned potential PET-OMat, screening and relaxations of candidate slabs, 4 runs: from 3.0 min (at most 128 atoms, 1 face) to 14 min (at most 128 atoms, 15 faces) on 16 vCPUs (AMD EPYC), summing to 27 min.", "r²SCAN relaxation in a fixed cell, 5 runs (6 k-points, cell with vacuum): from 4.3 min (50 atoms, 10 steps) to 13 min (75 atoms, 11 steps) on 16 vCPUs, summing to 41 min.", "r²SCAN single point, 8 runs (cell with vacuum): from 26 s (50 atoms, 6 k-points) to 2.4 min (75 atoms, 12 k-points) on 16 vCPUs, summing to 9.1 min.", "r²SCAN single point, 3 runs (25 atoms): from 33 s (36 k-points) to 37 s (40 k-points) on 4 vCPUs (Intel Xeon), summing to 1.8 min.", "r²SCAN single point with band energies, 2 runs (75 atoms, cell with vacuum): 5.6 min (8 k-points, bands at 18 k-points) and 10 min (12 k-points, bands at 29 k-points) on 16 vCPUs (Intel Xeon).", "r²SCAN single point with band energies (25 atoms, 24 k-points, bands at 1 k-point): 28 s on 4 vCPUs (Intel Xeon).", "HSE06 single point with band energies (25 atoms, 24 k-points, bands at 1 k-point): 2.9 min on 16 vCPUs (AMD EPYC).", "HSE06 single point, 2 runs (50 atoms, 6 k-points, cell with vacuum): 10 to 28 min each on 16 vCPUs (AMD EPYC).", "Together these used 36 vCPU-hours.", "These runs were for 3 cuts of its faces together."]}}